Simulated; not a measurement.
{"property": "energy of slip along a plane", "host": "SiC", "host_structure": "zinc-blende", "slip": "slip by 1/2[1 -1 0] on (1 1 1), in the shuffle set", "condition": "−2% of biaxial strain", "series": ["The slip by 1/2[1 -1 0] on (1 1 1), in the shuffle set in zinc-blende SiC, by biaxial strain"], "definition": "It's the generalised stacking-fault energy: the excess over the perfect crystal, for each unit of area, as the crystal above a plane slips on that below. Its highest value is the unstable fault energy, and isn't a dislocation's Peierls barrier. On the straight path the atoms and the cell relax only along the normal. Its second half mirrors its first. On the free path they also relax sideways, at right angles to the vector. No atom relaxes along the vector, and the plane keeps its smallest cell, so a lower route may exist. The strain lies in the fault's plane, and the crystal is free along the normal.", "method": "r²SCAN, with plane waves and PAW, in a leaning periodic cell of 18 atoms with no vacuum, and one slip plane in its 23 Å. The learned potential PET-MAD mapped 121 shifts, up to 1.1 Å to either side of the straight path, in the unstrained neutral crystal. Its lowest route gave the free path's starts. The plane waves faded out smoothly about a cutoff of 390 eV, with Gaussian smearing of 0.05 eV, and energies are taken to zero width. It was relaxed on 9×9×1 (generalised) k-points, and its energy is on 15×15×1 (generalised). The DFT code's search for lower electronic states ran on each final structure, and included magnetic ones. HSE06, PBEsol and LDA repeated the highest points as single points on r²SCAN's structures, at 390, 390 and 390 eV. The structures were scaled by 1.000 for PBEsol and 0.994 for LDA, which brings the pure host to that functional's own volume. HSE06 took the coarser mesh, and its energies add r²SCAN's change from that to the finer one. There is no spin–orbit coupling, and no vibration or temperature. Neighbours are listed out to 2.30 Å, or to 1.22 times the nearest one's distance if that is more.", "known_errors": "The energy of slip hasn't been checked against measurements. Cells half as long again moved six curves' tops by 0.3% on average. A search on a wider grid, with about four times the points, found no lower unbroken path for any of 20 curves drawn at random. The effect of strain or of carriers hasn't been checked against measurements.", "geometry_r2SCAN": {"vector_in_the_printed_cells_ang": [1.509, -2.614, 0.0], "its_length_ang": 3.019, "gap_between_the_atomic_planes_ang": 1.882}, "straight_path": {"highest_energy_mJ_per_m2": {"r2SCAN": 4093, "HSE06": 4133, "PBEsol": 3629, "LDA": 3752}, "agreement": "The methods agree on the sign. They span 504, or 13% of their mean size.", "its_share_of_the_vector": 0.5, "steepest_slope_r2SCAN_GPa": 44.11, "curve_r2SCAN": {"share_of_the_vector": [0.1, 0.2, 0.3, 0.4, 0.5], "energy_mJ_per_m2": [306, 1188, 2459, 3628, 4093], "restoring_stress_GPa": [20.14, 37.37, 44.04, 29.67, 0.0], "expansion_along_the_normal_ang": [0.0, 0.02, 0.04, 0.07, 0.08], "gap_on_the_mesh_eV": [1.67, 1.41, 1.17, 1.18, 1.51], "shortest_distance_across_the_plane_ang": ["Si–C 1.90", "Si–C 1.96", "Si–C 2.07", "Si–C 2.24", "Si–C 2.43"]}, "at_the_highest_point_r2SCAN": {"on_the_coarser_mesh_mJ_per_m2": 4093, "nearest_inequivalent_atoms": [{"element": "Si", "height_ang": -3.52, "neighbours_ang": "3 C at 1.857, 1 C at 1.891", "bader_charge_e": 2.91}, {"element": "C", "height_ang": -1.63, "neighbours_ang": "3 Si at 1.872, 1 Si at 1.891", "bader_charge_e": -2.86}, {"element": "Si", "height_ang": -0.95, "neighbours_ang": "3 C at 1.872", "bader_charge_e": 2.65}, {"element": "C", "height_ang": 0.95, "neighbours_ang": "3 Si at 1.862", "bader_charge_e": -2.69}, {"element": "Si", "height_ang": 1.6, "neighbours_ang": "3 C at 1.862, 1 C at 1.889", "bader_charge_e": 2.9}, {"element": "C", "height_ang": 3.49, "neighbours_ang": "3 Si at 1.857, 1 Si at 1.889", "bader_charge_e": -2.91}], "cell_ang": [[3.019, 0.0, 0.0], [1.509, 2.614, 0.0], [-0.755, 1.307, 22.808]], "atoms_ang": ["C 1.509 2.614 0.893", "Si 1.509 0.871 1.535", "C 1.509 0.871 3.419", "Si 3.019 1.743 4.060", "C 3.019 1.743 5.944", "Si 1.509 2.614 6.584", "C 1.509 2.614 8.475", "Si 1.509 0.871 9.159", "C 0.755 2.179 11.057", "Si 2.264 3.050 11.712", "C 2.264 3.050 13.602", "Si 2.264 1.307 14.242", "C 2.264 1.307 16.126", "Si 0.755 2.179 16.768", "C 0.755 2.179 18.651", "Si 2.264 3.050 19.293", "C 2.264 3.050 21.177", "Si 2.264 1.307 21.818"]}}, "free_path": {"highest_energy_mJ_per_m2": {"r2SCAN": 3710, "HSE06": 3705, "PBEsol": 3221, "LDA": 3330}, "agreement": "The methods agree on the sign. They span 489, or 14% of their mean size.", "its_share_of_the_vector": 0.5, "curve_r2SCAN": {"share_of_the_vector": [0.1, 0.2, 0.3, 0.4, 0.5, 0.6, 0.7, 0.8, 0.9], "energy_mJ_per_m2": [304, 1157, 2329, 3337, 3710, 3337, 2329, 1157, 304], "restoring_stress_GPa": [19.84, 35.44, 39.46, 24.39, 0.0, -24.39, -39.46, -35.44, -19.84], "expansion_along_the_normal_ang": [0.0, 0.01, 0.01, 0.02, 0.02, 0.02, 0.01, 0.01, 0.0], "move_to_the_side_ang": [-0.03, -0.11, -0.23, -0.36, -0.43, -0.36, -0.23, -0.11, -0.03], "gap_on_the_mesh_eV": [1.67, 1.39, 1.18, 1.4, 1.56, 1.4, 1.18, 1.39, 1.67], "shortest_distance_across_the_plane_ang": ["Si–C 1.90", "Si–C 1.96", "Si–C 2.06", "Si–C 2.22", "Si–C 2.41", "Si–C 2.22", "Si–C 2.06", "Si–C 1.96", "Si–C 1.90"]}, "at_the_highest_point_r2SCAN": {"on_the_coarser_mesh_mJ_per_m2": 3710, "nearest_inequivalent_atoms": [{"element": "Si", "height_ang": -3.48, "neighbours_ang": "3 C at 1.857, 1 C at 1.886", "bader_charge_e": 2.92}, {"element": "C", "height_ang": -1.6, "neighbours_ang": "1 Si at 1.838, 3 Si at 1.885", "bader_charge_e": -2.87}, {"element": "Si", "height_ang": -0.92, "neighbours_ang": "1 C at 1.838, 2 C at 1.884", "bader_charge_e": 2.69}, {"element": "C", "height_ang": 0.92, "neighbours_ang": "1 Si at 1.851, 2 Si at 1.872", "bader_charge_e": -2.72}, {"element": "Si", "height_ang": 1.59, "neighbours_ang": "1 C at 1.851, 2 C at 1.872, 1 C at 1.886", "bader_charge_e": 2.9}, {"element": "C", "height_ang": 3.47, "neighbours_ang": "3 Si at 1.858, 1 Si at 1.886", "bader_charge_e": -2.92}], "cell_ang": [[3.019, 0.0, 0.0], [1.509, 2.614, 0.0], [-1.127, 1.092, 22.748]], "atoms_ang": ["C 1.517 2.619 0.926", "Si 1.517 0.876 1.569", "C 1.517 0.876 3.451", "Si 3.026 1.747 4.093", "C 3.027 1.748 5.976", "Si 1.519 2.620 6.619", "C 1.476 2.595 8.504", "Si 1.448 0.836 9.179", "C 0.390 1.968 11.024", "Si 1.887 2.832 11.688", "C 1.900 2.840 13.574", "Si 1.899 1.097 14.217", "C 1.900 1.097 16.099", "Si 0.390 1.968 16.742", "C 0.390 1.968 18.624", "Si 1.899 2.839 19.267", "C 1.899 2.839 21.149", "Si 1.899 1.096 21.792"]}}, "perfect_crystal_r2SCAN": {"space_group": "F-43m (216)", "unstrained_cell_to_which_the_indices_refer": {"a_ang": 4.356, "b_ang": 4.356, "c_ang": 4.356, "alpha": 90.0, "beta": 90.0, "gamma": 90.0}, "bulk_modulus_at_fixed_shape_and_sites_GPa": 227, "unstrained_gap_eV": 1.72, "stress_xx_yy_zz_GPa_tension_positive": [-13.4, -13.4, 0.0], "atoms": [{"element": "C", "neighbours_ang": "3 Si at 1.858, 1 Si at 1.882", "bader_charge_e": -2.92}, {"element": "Si", "neighbours_ang": "3 C at 1.858, 1 C at 1.882", "bader_charge_e": 2.92}]}, "run_times": ["r²SCAN relaxation of the perfect crystal, in the DFT code (2 atoms): 8 s on 8 vCPUs (AMD EPYC).", "a search of paths of slip on the learned potential PET-MAD (10 atoms): 26 s on 16 vCPUs (Intel Xeon).", "r²SCAN single points of the perfect crystal, in the DFT code (18 atoms): 23 s on 8 vCPUs (AMD EPYC).", "r²SCAN relaxations and single points along a slip, in the DFT code, 3 runs (18 atoms): 82 to 503 s each on 16 vCPUs (Intel Xeon).", "HSE06 single points on r²SCAN's structures, in the DFT code (18 atoms): 122 s on 16 vCPUs (AMD EPYC).", "PBEsol search for the perfect crystal's volume, in the DFT code (2 atoms): 3 s on 8 vCPUs (AMD EPYC).", "PBEsol single points on r²SCAN's structures, in the DFT code (18 atoms): 37 s on 16 vCPUs (Intel Xeon).", "LDA search for the perfect crystal's volume, in the DFT code (2 atoms): 4 s on 8 vCPUs (AMD EPYC).", "LDA single points on r²SCAN's structures, in the DFT code (18 atoms): 34 s on 16 vCPUs (Intel Xeon)."]}